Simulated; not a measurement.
{"series": "Thermal ALD from Mo(C6H6)2 and NH3", "what_changes": "the film or its face", "about": "These values are gathered from the members' own records, and the series may have further members that aren't given here. A pair of members is compared in the methods that have both. The methods disagree on it if two put it in opposite orders, each by more than any stated margin, and it's otherwise too close to tell if one is within that margin. Signs are counted likewise. A percentage is null where the mean size is within the margin. Agreement between methods doesn't show that they're right.", "quantities": [{"quantity": "the lowest temperature at which the precursor by itself goes on depositing its metal, or a carbide, nitride, oxide or phosphide of it, in K", "methods_and_checks": ["Our own mean-field simulations of thermal ALD on one face of the film, every 25 °C from 50 to 650 °C, with rate constants from plane-wave DFT: rev-vdW-DF2's structures and vibrations, and each functional's single points. Doses are 10 Pa of the precursor for 2 s and 100 Pa of each co-reactant for 10 s. optB88-vdW is close kin to rev-vdW-DF2, and RPBE has no dispersion, which can give a molecule a false barrier to landing. The model has only the film's own surface and buries free carbon only where a quantity says so, so it can miss the decomposition that ends a real window. It assumes that by-products never return, so that an uphill cycle can run, that a dose of Si or B limits itself, and that just one layer of a compound film can react in a cycle, and mixes freely. It also assumes that H and a co-reactant's own species don't crowd the precursor's, though in DFT's layers they do. Many windows rest on that, so a note gives rev-vdW-DF2's value with shared crowding where it differs. Each cycle has its own list of steps, whose choice can change a carbon-bearing precursor's growth hundreds of times, and decide whether there is any. A full layer can jam, since a step's products need their whole size in it, which can give a false lack of growth. Growth can be very sensitive to those sizes: making one residue 7% smaller cut one cycle's a hundredfold, and giving fragments that differ only in H their own sizes, in place of one, moved some onsets by over 200 K, in several functionals alike. Growth counts as the film's where it's near its composition, the precursor doesn't go on depositing with its residues, and no one foreign solid stays favoured, with over one atom a nm² of its foreign elements on the face, through all the doses (in unlimited growth, the precursor's) of the last cycle, or of most of the last ones where they swing. One usually is after some dose, so a real film may be impure. Growth doesn't count as self-limited where a longer dose of the precursor, or of a co-reactant with Al or Zn, was found to raise the deposit steeply, to several layers. All four functionals put every checked deposition from a halide, a carbonyl or RuO4 too far uphill, by about half of its enthalpy's mean size, so a lack of growth, or etching, may be false even where they agree. This model missed our pass mark against published processes (70% of each outcome right, and temperatures within 50 K, better than guessing their median and 75% in order). So did an earlier version, whose cases guided its changes. It ran at its own doses, on flat faces, and is fitted to no case, but wasn't built blind to any. Growth counted, self-limited or not, at any temperature that the paper tried, unless one foreign solid stayed favoured. The figures are rev-vdW-DF2's. Its new cases are too few for a pass. Of 6 processes that grew the metal, it grew it in 3, but all of those are just old cases with one more dose. In 6 that grew an oxide or a nitride, it grew no metal, but nothing else either. For 7 precursors, its temperatures of decomposition were a mean 219 K from the published ones (42% of the absolute temperature; +162 K with its sign), or 120 K (23%; +40 K) if their carbon can become graphite, against 85 K for guessing their median. Many of the published ones are only upper bounds, and one is disputed. On the old cases, which are no test of the changes, it grew the metal in 19 of the 24 that did (RPBE in 4, and rev-vdW-DF2 in 2 if every adsorbate crowds every other), and wrongly in 3 of the 11 that didn't. It was off by 78 K (16%; +58 K) in 18 lowest reported temperatures of growth, against 47 K for guessing, and by 267 K (50%; +255 K) in 8 of decomposition, or 126 K (24%; +37 K) with graphite, against 86 K. Temperatures outside 50 to 650 °C count as those ends, and without graphite 9 of the 15 precursors didn't decompose below 650 °C. Most of the processes that grew the metal burn the ligands of Ru, Rh or Ir, and none confirms the model's growth from a chloride, or of a silicide or an aluminide. The model also missed our pass mark on published processes for Co, Cu, Ni, Pt, W and four nitrides, with no silicide or aluminide among them. They were listed beforehand, but the model was then changed after runs on closely related cycles, and a few weren't calculated. In rev-vdW-DF2 it grew the metal in 13 of 15 that did (7 if every adsorbate crowds every other, and 4 in RPBE), though two of those were only a Cu precursor's own decomposition. The count stayed at 13 until more of nitrogen's steps were added, which made it 14, but that came after these results had been seen, so the gain is no test. It grew the metal in just 2 of 12 more that had been set aside as poorer tests. It grew a conducting nitride in 2 of 10 that did, and only from 450 °C. Of 28 that gave an oxide, another nitride or nothing, it wrongly grew the conductor in 11 (4 with that crowding), and nothing in 14. With O₂ or O₃ as the only co-reactant, all 12 processes of Co, Cu, Ni and W really gave oxides, but it gave the metal in 7. It was off by a mean 122 K (23% of the absolute temperature; +89 K with its sign) in 11 lowest reported temperatures of growth, most of all on the nitrides, against 79 K for guessing their median. In 11 temperatures of decomposition, many only bounds and none on Cu or Ni, it was off by 264 K (51%; +264 K), or 135 K (26%; +84 K) with graphite, against 66 K. Those figures count as 650 °C the 2 that didn't grow below that, and the 7 that didn't decompose (1 with graphite)."], "members": [{"member": "Mo(110)", "note": "Perhaps lower in RPBE. The precursor's carbon has no sink in the model's main runs, so any that stays shuts the face, and limits the growth by assumption. A lack of deposition by the precursor alone, or a window's upper end, is therefore no sign that it's stable. In the other limit, if its carbon can also become graphite with no barrier, which may be too easy, the precursor alone first goes on depositing at 150 °C in rev-vdW-DF2. Only bare C atoms and chains become graphite, so any other fragments can jam the face, and delay that by over 100 K."}, {"member": "Mo(111)", "note": "No temperature can be given in rev-vdW-DF2, r²SCAN+rVV10, optB88-vdW and RPBE. The precursor's carbon has no sink in the model's main runs, so any that stays shuts the face, and limits the growth by assumption. A lack of deposition by the precursor alone, or a window's upper end, is therefore no sign that it's stable. In the other limit, if its carbon can also become graphite with no barrier, which may be too easy, the precursor alone first goes on depositing at 250 °C in rev-vdW-DF2. Only bare C atoms and chains become graphite, so any other fragments can jam the face, and delay that by over 100 K."}, {"member": "Mo(321)", "note": "No temperature can be given in rev-vdW-DF2 and r²SCAN+rVV10. In the model all sites are alike, and each fragment and top has the best place that was found, so on this face every site can act as the step's edge, and the terraces have no paths of their own. As the precursor lands, a ligand already lets go of much of its hold on the metal, so its binding includes that, and its first barriers aren't those of the whole molecule. Whether a search finds such a form is partly chance, and can make similar precursors' binding differ by over 2 eV. The precursor's carbon has no sink in the model's main runs, so any that stays shuts the face, and limits the growth by assumption. A lack of deposition by the precursor alone, or a window's upper end, is therefore no sign that it's stable. In the other limit, if its carbon can also become graphite with no barrier, which may be too easy, the precursor alone first goes on depositing at 150 °C in rev-vdW-DF2. Only bare C atoms and chains become graphite, so any other fragments can jam the face, and delay that by over 100 K. Near or below the simulated amounts of C*, DFT's layers rebuild the face or react, so their saturation is unsure, and a real face may go on reacting."}, {"member": "β-Mo₂N(001)", "note": "No temperature can be given in rev-vdW-DF2, r²SCAN+rVV10, optB88-vdW and RPBE. On a nitride the model has only some of the states through which a real cycle may run, and the metal has to lose its halogens and organic ligands before it joins the film. That can decide the outcome, so a lack of growth may be false. The precursor's carbon has no sink in the model's main runs, so any that stays shuts the face, and limits the growth by assumption. A lack of deposition by the precursor alone, or a window's upper end, is therefore no sign that it's stable. In the other limit, if its carbon can also become graphite with no barrier, which may be too easy, the precursor alone first goes on depositing at 350 °C in rev-vdW-DF2. Only bare C atoms and chains become graphite, so any other fragments can jam the face, and delay that by over 100 K. Near or below the simulated amounts of C*, DFT's layers rebuild the face or react, so their saturation is unsure, and a real face may go on reacting."}]}, {"quantity": "the lowest temperature at which one dose of the precursor by itself leaves a C atom a nm² in broken ligands, in K", "methods_and_checks": ["Our own mean-field simulations of thermal ALD on one face of the film, every 25 °C from 50 to 650 °C, with rate constants from plane-wave DFT: rev-vdW-DF2's structures and vibrations, and each functional's single points. Doses are 10 Pa of the precursor for 2 s and 100 Pa of each co-reactant for 10 s. optB88-vdW is close kin to rev-vdW-DF2, and RPBE has no dispersion, which can give a molecule a false barrier to landing. The model has only the film's own surface and buries free carbon only where a quantity says so, so it can miss the decomposition that ends a real window. It assumes that by-products never return, so that an uphill cycle can run, that a dose of Si or B limits itself, and that just one layer of a compound film can react in a cycle, and mixes freely. It also assumes that H and a co-reactant's own species don't crowd the precursor's, though in DFT's layers they do. Many windows rest on that, so a note gives rev-vdW-DF2's value with shared crowding where it differs. Each cycle has its own list of steps, whose choice can change a carbon-bearing precursor's growth hundreds of times, and decide whether there is any. A full layer can jam, since a step's products need their whole size in it, which can give a false lack of growth. Growth can be very sensitive to those sizes: making one residue 7% smaller cut one cycle's a hundredfold, and giving fragments that differ only in H their own sizes, in place of one, moved some onsets by over 200 K, in several functionals alike. Growth counts as the film's where it's near its composition, the precursor doesn't go on depositing with its residues, and no one foreign solid stays favoured, with over one atom a nm² of its foreign elements on the face, through all the doses (in unlimited growth, the precursor's) of the last cycle, or of most of the last ones where they swing. One usually is after some dose, so a real film may be impure. Growth doesn't count as self-limited where a longer dose of the precursor, or of a co-reactant with Al or Zn, was found to raise the deposit steeply, to several layers. All four functionals put every checked deposition from a halide, a carbonyl or RuO4 too far uphill, by about half of its enthalpy's mean size, so a lack of growth, or etching, may be false even where they agree. This model missed our pass mark against published processes (70% of each outcome right, and temperatures within 50 K, better than guessing their median and 75% in order). So did an earlier version, whose cases guided its changes. It ran at its own doses, on flat faces, and is fitted to no case, but wasn't built blind to any. Growth counted, self-limited or not, at any temperature that the paper tried, unless one foreign solid stayed favoured. The figures are rev-vdW-DF2's. Its new cases are too few for a pass. Of 6 processes that grew the metal, it grew it in 3, but all of those are just old cases with one more dose. In 6 that grew an oxide or a nitride, it grew no metal, but nothing else either. For 7 precursors, its temperatures of decomposition were a mean 219 K from the published ones (42% of the absolute temperature; +162 K with its sign), or 120 K (23%; +40 K) if their carbon can become graphite, against 85 K for guessing their median. Many of the published ones are only upper bounds, and one is disputed. On the old cases, which are no test of the changes, it grew the metal in 19 of the 24 that did (RPBE in 4, and rev-vdW-DF2 in 2 if every adsorbate crowds every other), and wrongly in 3 of the 11 that didn't. It was off by 78 K (16%; +58 K) in 18 lowest reported temperatures of growth, against 47 K for guessing, and by 267 K (50%; +255 K) in 8 of decomposition, or 126 K (24%; +37 K) with graphite, against 86 K. Temperatures outside 50 to 650 °C count as those ends, and without graphite 9 of the 15 precursors didn't decompose below 650 °C. Most of the processes that grew the metal burn the ligands of Ru, Rh or Ir, and none confirms the model's growth from a chloride, or of a silicide or an aluminide. The model also missed our pass mark on published processes for Co, Cu, Ni, Pt, W and four nitrides, with no silicide or aluminide among them. They were listed beforehand, but the model was then changed after runs on closely related cycles, and a few weren't calculated. In rev-vdW-DF2 it grew the metal in 13 of 15 that did (7 if every adsorbate crowds every other, and 4 in RPBE), though two of those were only a Cu precursor's own decomposition. The count stayed at 13 until more of nitrogen's steps were added, which made it 14, but that came after these results had been seen, so the gain is no test. It grew the metal in just 2 of 12 more that had been set aside as poorer tests. It grew a conducting nitride in 2 of 10 that did, and only from 450 °C. Of 28 that gave an oxide, another nitride or nothing, it wrongly grew the conductor in 11 (4 with that crowding), and nothing in 14. With O₂ or O₃ as the only co-reactant, all 12 processes of Co, Cu, Ni and W really gave oxides, but it gave the metal in 7. It was off by a mean 122 K (23% of the absolute temperature; +89 K with its sign) in 11 lowest reported temperatures of growth, most of all on the nitrides, against 79 K for guessing their median. In 11 temperatures of decomposition, many only bounds and none on Cu or Ni, it was off by 264 K (51%; +264 K), or 135 K (26%; +84 K) with graphite, against 66 K. Those figures count as 650 °C the 2 that didn't grow below that, and the 7 that didn't decompose (1 with graphite)."], "members": [{"member": "Mo(110)", "note": "Perhaps lower in rev-vdW-DF2, r²SCAN+rVV10, optB88-vdW and RPBE. The precursor's carbon has no sink in the model's main runs, so any that stays shuts the face, and limits the growth by assumption. A lack of deposition by the precursor alone, or a window's upper end, is therefore no sign that it's stable. In the other limit, if its carbon can also become graphite with no barrier, which may be too easy, the precursor alone first goes on depositing at 150 °C in rev-vdW-DF2. Only bare C atoms and chains become graphite, so any other fragments can jam the face, and delay that by over 100 K."}, {"member": "Mo(111)", "note": "None up to 923 K in RPBE. Perhaps lower in rev-vdW-DF2, r²SCAN+rVV10 and optB88-vdW. The precursor's carbon has no sink in the model's main runs, so any that stays shuts the face, and limits the growth by assumption. A lack of deposition by the precursor alone, or a window's upper end, is therefore no sign that it's stable. In the other limit, if its carbon can also become graphite with no barrier, which may be too easy, the precursor alone first goes on depositing at 250 °C in rev-vdW-DF2. Only bare C atoms and chains become graphite, so any other fragments can jam the face, and delay that by over 100 K."}, {"member": "Mo(321)", "note": "Perhaps lower in rev-vdW-DF2, r²SCAN+rVV10, optB88-vdW and RPBE. In the model all sites are alike, and each fragment and top has the best place that was found, so on this face every site can act as the step's edge, and the terraces have no paths of their own. As the precursor lands, a ligand already lets go of much of its hold on the metal, so its binding includes that, and its first barriers aren't those of the whole molecule. Whether a search finds such a form is partly chance, and can make similar precursors' binding differ by over 2 eV. The precursor's carbon has no sink in the model's main runs, so any that stays shuts the face, and limits the growth by assumption. A lack of deposition by the precursor alone, or a window's upper end, is therefore no sign that it's stable. In the other limit, if its carbon can also become graphite with no barrier, which may be too easy, the precursor alone first goes on depositing at 150 °C in rev-vdW-DF2. Only bare C atoms and chains become graphite, so any other fragments can jam the face, and delay that by over 100 K. Near or below the simulated amounts of C*, DFT's layers rebuild the face or react, so their saturation is unsure, and a real face may go on reacting."}, {"member": "β-Mo₂N(001)", "note": "None up to 923 K in RPBE. Perhaps lower in rev-vdW-DF2, r²SCAN+rVV10 and optB88-vdW. On a nitride the model has only some of the states through which a real cycle may run, and the metal has to lose its halogens and organic ligands before it joins the film. That can decide the outcome, so a lack of growth may be false. The precursor's carbon has no sink in the model's main runs, so any that stays shuts the face, and limits the growth by assumption. A lack of deposition by the precursor alone, or a window's upper end, is therefore no sign that it's stable. In the other limit, if its carbon can also become graphite with no barrier, which may be too easy, the precursor alone first goes on depositing at 350 °C in rev-vdW-DF2. Only bare C atoms and chains become graphite, so any other fragments can jam the face, and delay that by over 100 K. Near or below the simulated amounts of C*, DFT's layers rebuild the face or react, so their saturation is unsure, and a real face may go on reacting."}]}, {"quantity": "the lowest temperature at which the precursor by itself goes on depositing if its carbon can also become graphite with no barrier, in K", "methods_and_checks": ["Our own mean-field simulations of thermal ALD on one face of the film, every 25 °C from 50 to 650 °C, with rate constants from plane-wave DFT: rev-vdW-DF2's structures and vibrations, and each functional's single points. Doses are 10 Pa of the precursor for 2 s and 100 Pa of each co-reactant for 10 s. optB88-vdW is close kin to rev-vdW-DF2, and RPBE has no dispersion, which can give a molecule a false barrier to landing. The model has only the film's own surface and buries free carbon only where a quantity says so, so it can miss the decomposition that ends a real window. It assumes that by-products never return, so that an uphill cycle can run, that a dose of Si or B limits itself, and that just one layer of a compound film can react in a cycle, and mixes freely. It also assumes that H and a co-reactant's own species don't crowd the precursor's, though in DFT's layers they do. Many windows rest on that, so a note gives rev-vdW-DF2's value with shared crowding where it differs. Each cycle has its own list of steps, whose choice can change a carbon-bearing precursor's growth hundreds of times, and decide whether there is any. A full layer can jam, since a step's products need their whole size in it, which can give a false lack of growth. Growth can be very sensitive to those sizes: making one residue 7% smaller cut one cycle's a hundredfold, and giving fragments that differ only in H their own sizes, in place of one, moved some onsets by over 200 K, in several functionals alike. Growth counts as the film's where it's near its composition, the precursor doesn't go on depositing with its residues, and no one foreign solid stays favoured, with over one atom a nm² of its foreign elements on the face, through all the doses (in unlimited growth, the precursor's) of the last cycle, or of most of the last ones where they swing. One usually is after some dose, so a real film may be impure. Growth doesn't count as self-limited where a longer dose of the precursor, or of a co-reactant with Al or Zn, was found to raise the deposit steeply, to several layers. All four functionals put every checked deposition from a halide, a carbonyl or RuO4 too far uphill, by about half of its enthalpy's mean size, so a lack of growth, or etching, may be false even where they agree. This model missed our pass mark against published processes (70% of each outcome right, and temperatures within 50 K, better than guessing their median and 75% in order). So did an earlier version, whose cases guided its changes. It ran at its own doses, on flat faces, and is fitted to no case, but wasn't built blind to any. Growth counted, self-limited or not, at any temperature that the paper tried, unless one foreign solid stayed favoured. The figures are rev-vdW-DF2's. Its new cases are too few for a pass. Of 6 processes that grew the metal, it grew it in 3, but all of those are just old cases with one more dose. In 6 that grew an oxide or a nitride, it grew no metal, but nothing else either. For 7 precursors, its temperatures of decomposition were a mean 219 K from the published ones (42% of the absolute temperature; +162 K with its sign), or 120 K (23%; +40 K) if their carbon can become graphite, against 85 K for guessing their median. Many of the published ones are only upper bounds, and one is disputed. On the old cases, which are no test of the changes, it grew the metal in 19 of the 24 that did (RPBE in 4, and rev-vdW-DF2 in 2 if every adsorbate crowds every other), and wrongly in 3 of the 11 that didn't. It was off by 78 K (16%; +58 K) in 18 lowest reported temperatures of growth, against 47 K for guessing, and by 267 K (50%; +255 K) in 8 of decomposition, or 126 K (24%; +37 K) with graphite, against 86 K. Temperatures outside 50 to 650 °C count as those ends, and without graphite 9 of the 15 precursors didn't decompose below 650 °C. Most of the processes that grew the metal burn the ligands of Ru, Rh or Ir, and none confirms the model's growth from a chloride, or of a silicide or an aluminide. The model also missed our pass mark on published processes for Co, Cu, Ni, Pt, W and four nitrides, with no silicide or aluminide among them. They were listed beforehand, but the model was then changed after runs on closely related cycles, and a few weren't calculated. In rev-vdW-DF2 it grew the metal in 13 of 15 that did (7 if every adsorbate crowds every other, and 4 in RPBE), though two of those were only a Cu precursor's own decomposition. The count stayed at 13 until more of nitrogen's steps were added, which made it 14, but that came after these results had been seen, so the gain is no test. It grew the metal in just 2 of 12 more that had been set aside as poorer tests. It grew a conducting nitride in 2 of 10 that did, and only from 450 °C. Of 28 that gave an oxide, another nitride or nothing, it wrongly grew the conductor in 11 (4 with that crowding), and nothing in 14. With O₂ or O₃ as the only co-reactant, all 12 processes of Co, Cu, Ni and W really gave oxides, but it gave the metal in 7. It was off by a mean 122 K (23% of the absolute temperature; +89 K with its sign) in 11 lowest reported temperatures of growth, most of all on the nitrides, against 79 K for guessing their median. In 11 temperatures of decomposition, many only bounds and none on Cu or Ni, it was off by 264 K (51%; +264 K), or 135 K (26%; +84 K) with graphite, against 66 K. Those figures count as 650 °C the 2 that didn't grow below that, and the 7 that didn't decompose (1 with graphite)."], "members": [{"member": "Mo(110)", "note": "Perhaps lower in RPBE. The precursor's carbon has no sink in the model's main runs, so any that stays shuts the face, and limits the growth by assumption. A lack of deposition by the precursor alone, or a window's upper end, is therefore no sign that it's stable. In the other limit, if its carbon can also become graphite with no barrier, which may be too easy, the precursor alone first goes on depositing at 150 °C in rev-vdW-DF2. Only bare C atoms and chains become graphite, so any other fragments can jam the face, and delay that by over 100 K.", "rev-vdW-DF2": 423.0, "r²SCAN+rVV10": 423.0, "optB88-vdW": 423.0}, {"member": "Mo(111)", "note": "No temperature can be given in RPBE. The precursor's carbon has no sink in the model's main runs, so any that stays shuts the face, and limits the growth by assumption. A lack of deposition by the precursor alone, or a window's upper end, is therefore no sign that it's stable. In the other limit, if its carbon can also become graphite with no barrier, which may be too easy, the precursor alone first goes on depositing at 250 °C in rev-vdW-DF2. Only bare C atoms and chains become graphite, so any other fragments can jam the face, and delay that by over 100 K.", "optB88-vdW": 498.0}, {"member": "Mo(321)", "note": "In the model all sites are alike, and each fragment and top has the best place that was found, so on this face every site can act as the step's edge, and the terraces have no paths of their own. As the precursor lands, a ligand already lets go of much of its hold on the metal, so its binding includes that, and its first barriers aren't those of the whole molecule. Whether a search finds such a form is partly chance, and can make similar precursors' binding differ by over 2 eV. The precursor's carbon has no sink in the model's main runs, so any that stays shuts the face, and limits the growth by assumption. A lack of deposition by the precursor alone, or a window's upper end, is therefore no sign that it's stable. In the other limit, if its carbon can also become graphite with no barrier, which may be too easy, the precursor alone first goes on depositing at 150 °C in rev-vdW-DF2. Only bare C atoms and chains become graphite, so any other fragments can jam the face, and delay that by over 100 K. Near or below the simulated amounts of C*, DFT's layers rebuild the face or react, so their saturation is unsure, and a real face may go on reacting.", "rev-vdW-DF2": 423.0, "r²SCAN+rVV10": 473.0, "optB88-vdW": 448.0}, {"member": "β-Mo₂N(001)", "note": "No temperature can be given in RPBE. With shared crowding, 673 K. On a nitride the model has only some of the states through which a real cycle may run, and the metal has to lose its halogens and organic ligands before it joins the film. That can decide the outcome, so a lack of growth may be false. The precursor's carbon has no sink in the model's main runs, so any that stays shuts the face, and limits the growth by assumption. A lack of deposition by the precursor alone, or a window's upper end, is therefore no sign that it's stable. In the other limit, if its carbon can also become graphite with no barrier, which may be too easy, the precursor alone first goes on depositing at 350 °C in rev-vdW-DF2. Only bare C atoms and chains become graphite, so any other fragments can jam the face, and delay that by over 100 K. Near or below the simulated amounts of C*, DFT's layers rebuild the face or react, so their saturation is unsure, and a real face may go on reacting.", "r²SCAN+rVV10": 698.0}]}, {"quantity": "the width of the film's window of self-limited growth up to 400 °C, in K (25 for each temperature in it)", "methods_and_checks": ["Our own mean-field simulations of thermal ALD on one face of the film, every 25 °C from 50 to 650 °C, with rate constants from plane-wave DFT: rev-vdW-DF2's structures and vibrations, and each functional's single points. Doses are 10 Pa of the precursor for 2 s and 100 Pa of each co-reactant for 10 s. optB88-vdW is close kin to rev-vdW-DF2, and RPBE has no dispersion, which can give a molecule a false barrier to landing. The model has only the film's own surface and buries free carbon only where a quantity says so, so it can miss the decomposition that ends a real window. It assumes that by-products never return, so that an uphill cycle can run, that a dose of Si or B limits itself, and that just one layer of a compound film can react in a cycle, and mixes freely. It also assumes that H and a co-reactant's own species don't crowd the precursor's, though in DFT's layers they do. Many windows rest on that, so a note gives rev-vdW-DF2's value with shared crowding where it differs. Each cycle has its own list of steps, whose choice can change a carbon-bearing precursor's growth hundreds of times, and decide whether there is any. A full layer can jam, since a step's products need their whole size in it, which can give a false lack of growth. Growth can be very sensitive to those sizes: making one residue 7% smaller cut one cycle's a hundredfold, and giving fragments that differ only in H their own sizes, in place of one, moved some onsets by over 200 K, in several functionals alike. Growth counts as the film's where it's near its composition, the precursor doesn't go on depositing with its residues, and no one foreign solid stays favoured, with over one atom a nm² of its foreign elements on the face, through all the doses (in unlimited growth, the precursor's) of the last cycle, or of most of the last ones where they swing. One usually is after some dose, so a real film may be impure. Growth doesn't count as self-limited where a longer dose of the precursor, or of a co-reactant with Al or Zn, was found to raise the deposit steeply, to several layers. All four functionals put every checked deposition from a halide, a carbonyl or RuO4 too far uphill, by about half of its enthalpy's mean size, so a lack of growth, or etching, may be false even where they agree. This model missed our pass mark against published processes (70% of each outcome right, and temperatures within 50 K, better than guessing their median and 75% in order). So did an earlier version, whose cases guided its changes. It ran at its own doses, on flat faces, and is fitted to no case, but wasn't built blind to any. Growth counted, self-limited or not, at any temperature that the paper tried, unless one foreign solid stayed favoured. The figures are rev-vdW-DF2's. Its new cases are too few for a pass. Of 6 processes that grew the metal, it grew it in 3, but all of those are just old cases with one more dose. In 6 that grew an oxide or a nitride, it grew no metal, but nothing else either. For 7 precursors, its temperatures of decomposition were a mean 219 K from the published ones (42% of the absolute temperature; +162 K with its sign), or 120 K (23%; +40 K) if their carbon can become graphite, against 85 K for guessing their median. Many of the published ones are only upper bounds, and one is disputed. On the old cases, which are no test of the changes, it grew the metal in 19 of the 24 that did (RPBE in 4, and rev-vdW-DF2 in 2 if every adsorbate crowds every other), and wrongly in 3 of the 11 that didn't. It was off by 78 K (16%; +58 K) in 18 lowest reported temperatures of growth, against 47 K for guessing, and by 267 K (50%; +255 K) in 8 of decomposition, or 126 K (24%; +37 K) with graphite, against 86 K. Temperatures outside 50 to 650 °C count as those ends, and without graphite 9 of the 15 precursors didn't decompose below 650 °C. Most of the processes that grew the metal burn the ligands of Ru, Rh or Ir, and none confirms the model's growth from a chloride, or of a silicide or an aluminide. The model also missed our pass mark on published processes for Co, Cu, Ni, Pt, W and four nitrides, with no silicide or aluminide among them. They were listed beforehand, but the model was then changed after runs on closely related cycles, and a few weren't calculated. In rev-vdW-DF2 it grew the metal in 13 of 15 that did (7 if every adsorbate crowds every other, and 4 in RPBE), though two of those were only a Cu precursor's own decomposition. The count stayed at 13 until more of nitrogen's steps were added, which made it 14, but that came after these results had been seen, so the gain is no test. It grew the metal in just 2 of 12 more that had been set aside as poorer tests. It grew a conducting nitride in 2 of 10 that did, and only from 450 °C. Of 28 that gave an oxide, another nitride or nothing, it wrongly grew the conductor in 11 (4 with that crowding), and nothing in 14. With O₂ or O₃ as the only co-reactant, all 12 processes of Co, Cu, Ni and W really gave oxides, but it gave the metal in 7. It was off by a mean 122 K (23% of the absolute temperature; +89 K with its sign) in 11 lowest reported temperatures of growth, most of all on the nitrides, against 79 K for guessing their median. In 11 temperatures of decomposition, many only bounds and none on Cu or Ni, it was off by 264 K (51%; +264 K), or 135 K (26%; +84 K) with graphite, against 66 K. Those figures count as 650 °C the 2 that didn't grow below that, and the 7 that didn't decompose (1 with graphite)."], "members": [{"member": "Mo(110)", "note": "The precursor's carbon has no sink in the model's main runs, so any that stays shuts the face, and limits the growth by assumption. A lack of deposition by the precursor alone, or a window's upper end, is therefore no sign that it's stable. In the other limit, if its carbon can also become graphite with no barrier, which may be too easy, the precursor alone first goes on depositing at 150 °C in rev-vdW-DF2. Only bare C atoms and chains become graphite, so any other fragments can jam the face, and delay that by over 100 K. ", "rev-vdW-DF2": 0.0, "r²SCAN+rVV10": 0.0, "optB88-vdW": 0.0, "RPBE": 0.0}, {"member": "Mo(111)", "note": "The precursor's carbon has no sink in the model's main runs, so any that stays shuts the face, and limits the growth by assumption. A lack of deposition by the precursor alone, or a window's upper end, is therefore no sign that it's stable. In the other limit, if its carbon can also become graphite with no barrier, which may be too easy, the precursor alone first goes on depositing at 250 °C in rev-vdW-DF2. Only bare C atoms and chains become graphite, so any other fragments can jam the face, and delay that by over 100 K. Near or below the simulated amounts of N*, DFT's layers rebuild the face or react, so their saturation is unsure, and a real face may go on reacting.", "rev-vdW-DF2": 0.0, "r²SCAN+rVV10": 0.0, "optB88-vdW": 0.0, "RPBE": 0.0}, {"member": "Mo(321)", "note": "In the model all sites are alike, and each fragment and top has the best place that was found, so on this face every site can act as the step's edge, and the terraces have no paths of their own. As the precursor lands, a ligand already lets go of much of its hold on the metal, so its binding includes that, and its first barriers aren't those of the whole molecule. Whether a search finds such a form is partly chance, and can make similar precursors' binding differ by over 2 eV. The precursor's carbon has no sink in the model's main runs, so any that stays shuts the face, and limits the growth by assumption. A lack of deposition by the precursor alone, or a window's upper end, is therefore no sign that it's stable. In the other limit, if its carbon can also become graphite with no barrier, which may be too easy, the precursor alone first goes on depositing at 150 °C in rev-vdW-DF2. Only bare C atoms and chains become graphite, so any other fragments can jam the face, and delay that by over 100 K. Near or below the simulated amounts of C* and N*, DFT's layers rebuild the face or react, so their saturation is unsure, and a real face may go on reacting.", "rev-vdW-DF2": 0.0, "r²SCAN+rVV10": 0.0, "optB88-vdW": 0.0, "RPBE": 0.0}, {"member": "β-Mo₂N(001)", "note": "On a nitride the model has only some of the states through which a real cycle may run, and the metal has to lose its halogens and organic ligands before it joins the film. That can decide the outcome, so a lack of growth may be false. In rev-vdW-DF2 a deposit of another composition grows at 625 to 650 °C, which doesn't count as the film. At 625 °C the solids gain 0.94 N for each Mo. The precursor's carbon has no sink in the model's main runs, so any that stays shuts the face, and limits the growth by assumption. A lack of deposition by the precursor alone, or a window's upper end, is therefore no sign that it's stable. In the other limit, if its carbon can also become graphite with no barrier, which may be too easy, the precursor alone first goes on depositing at 350 °C in rev-vdW-DF2. Only bare C atoms and chains become graphite, so any other fragments can jam the face, and delay that by over 100 K. Near or below the simulated amounts of C* and N*, DFT's layers rebuild the face or react, so their saturation is unsure, and a real face may go on reacting.", "rev-vdW-DF2": 0.0, "r²SCAN+rVV10": 0.0, "optB88-vdW": 0.0, "RPBE": 0.0}], "agreement": {"margin": 25.0, "all methods but RPBE": {"on_each_member's_sign": {"agree": 0, "disagree": 0, "too_close_to_tell": 4}, "on_each_pair's_order": {"agree": 0, "disagree": 0, "too_close_to_tell": 6}}, "all methods": {"on_each_member's_sign": {"agree": 0, "disagree": 0, "too_close_to_tell": 4}, "on_each_pair's_order": {"agree": 0, "disagree": 0, "too_close_to_tell": 6}}, "r²SCAN+rVV10 against rev-vdW-DF2": {"on_each_member's_sign": {"agree": 0, "disagree": 0, "too_close_to_tell": 4}, "on_each_pair's_order": {"agree": 0, "disagree": 0, "too_close_to_tell": 6}, "mean_difference": 0.0, "mean_absolute_difference_as_percent_of_the_mean_size": null, "mean_absolute_difference_in_changes_between_members_as_percent_of_their_mean_size": null}, "optB88-vdW against rev-vdW-DF2": {"on_each_member's_sign": {"agree": 0, "disagree": 0, "too_close_to_tell": 4}, "on_each_pair's_order": {"agree": 0, "disagree": 0, "too_close_to_tell": 6}, "mean_difference": 0.0, "mean_absolute_difference_as_percent_of_the_mean_size": null, "mean_absolute_difference_in_changes_between_members_as_percent_of_their_mean_size": null}, "RPBE against rev-vdW-DF2": {"on_each_member's_sign": {"agree": 0, "disagree": 0, "too_close_to_tell": 4}, "on_each_pair's_order": {"agree": 0, "disagree": 0, "too_close_to_tell": 6}, "mean_difference": 0.0, "mean_absolute_difference_as_percent_of_the_mean_size": null, "mean_absolute_difference_in_changes_between_members_as_percent_of_their_mean_size": null}}}]}